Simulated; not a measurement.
{"formula": "BaSr4Cu2N4", "space_group": "P4/ncc", "property": "orbital make-up of the electronic states", "method": {"name": "r²SCAN, with Löwdin's projections of the states", "program": "our DFT code", "known_error": "In our tests on 61 crystals, our DFT code and VASP agreed within 0.05 eV on a centre and 1 point on a share nine times in ten, but another choice of orbitals often changes a share by 10 to 60% of itself, and typically moves a centre by 0.1 eV, or by 0.3 for an early metal's d and 0.7 for a metal's p."}, "notes": ["Our DFT code projects the states on free atoms' orbitals, made orthogonal by Löwdin's method, and our own script averages over energy, so counts and shares are approximate.", "A shell's centre is the mean energy of the middle 80% of its filled states, over all its element's atoms, and its marks are the means around their 10% and 90% points. Its count includes its share of the bonds, so a formally empty shell has one too.", "What a shell has below the lowest energy that is counted, as in the 2s bands of N, O and F, is left out, so its count can be short.", "Energies are from the valence-band top, and states are counted down to −12 eV, or −17 for Ba 5p. A shell may have gaps between its marks, so its centre is a mean and needn't be a level. Weight in a distant band can pull a mark far out, and the centre too.", "The shares of the highest filled and the lowest empty state are means over any states that are degenerate with them. Those within 0.3 eV can differ, since a flatter band nearby can outweigh that state.", "The rest of the states lies in shells that aren't named, such as most elements' outer s, or in no orbital, as between the atoms. Most metals' empty p shells aren't projected on, so their neighbours' counts and shares take in part of that weight.", "The empty d shells of Ba and Sr are projected on for the shares, and not for the counts.", "The d shells of Ba and Sr are wide enough to take in part of the neighbours' states, so their weight in the filled states can be too high.", "These states are calculated without spin–orbit coupling, which would split Ba 5p."], "caution": "The crystal's structure or ground state is in some doubt; see the notes after the results.", "values": {"filled_shells": {"Ba 5p": {"electrons_per_atom": 6.0, "centre_eV": -13.41, "lower_mark_eV": -13.8, "upper_mark_eV": -12.3}, "Cu 3d": {"electrons_per_atom": 9.5, "centre_eV": -2.75, "lower_mark_eV": -3.6, "upper_mark_eV": -1.1}, "N 2p": {"electrons_per_atom": 4.7, "centre_eV": -1.72, "lower_mark_eV": -3.7, "upper_mark_eV": -0.2}}, "shares_within_0.3_eV_of_the_valence_band_top_percent": {"N 2p": 58, "Cu 3d": 23, "Sr 4d": 12, "Ba 5d": 3, "the rest": 4}, "shares_within_0.3_eV_of_the_conduction_band_bottom_percent": {"Ba 5d": 26, "Sr 4d": 23, "N 2p": 11, "Cu 3d": 8, "the rest": 31}, "shares_of_the_highest_filled_state_percent": {"N 2p": 62, "Cu 3d": 22, "Sr 4d": 11, "Ba 5d": 2, "the rest": 3}, "shares_of_the_lowest_empty_state_percent": {"Ba 5d": 26, "Sr 4d": 24, "Cu 3d": 11, "N 2p": 2, "the rest": 37}}, "structure": {"origin_choice": 2, "cell": {"a": 8.734, "c": 12.632}, "sites": [["Ba", "4c", 0.25, 0.25, 0.1549], ["Sr", "16g", 0.0798, 0.6318, 0.0931], ["Cu", "8f", 0.0939, 0.9061, 0.25], ["N", "16g", 0.059, 0.6342, 0.8916]], "relaxed_in": "r²SCAN", "starting_structure": "a guess, made by putting other elements into another crystal's structure, and relaxing or resizing it with learned potentials"}, "ground_state": {"method": "r²SCAN", "program": "our DFT code", "energy_above_hull_meV_per_atom": 7, "magnetic_order": "none"}, "notes_on_the_results": {"notes": ["The highest energy at which Ba 5p holds most of the states is −13.56 eV, and the next band begins 0.20 eV above that.", "The remaining notes are on the crystal's structure and ground state.", "In r²SCAN, a gap as narrow as this crystal's is often half the real one, or less."]}, "run_times": {"this_property": ["Our DFT code, r²SCAN single point with density of states, 2 runs (44 atoms, 48 k-points, 245-point k-mesh for the density of states): 84 s to 2.1 min each on 16 vCPUs (AMD EPYC).", "Of these, the runs added for the analysis of the shells (methods run: r²SCAN) used 22 vCPU-minutes.", "Of these, the runs added for the analysis of the band edges (methods run: r²SCAN) used 33 vCPU-minutes.", "A calculation may also rest on runs that weren't added for it."]}}